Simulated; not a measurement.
{"series": "Adsorption of the methylaluminium chlorides on θ-TaN(0001), with a full layer of NH in the places of the next N, beyond DFT", "what_changes": "the number of Cl", "about": "These values are gathered from the members' own records, and the series may have further members that aren't given here. A pair of members is compared in the methods that have both. The methods disagree on it if two put it in opposite orders, each by more than any stated margin, and it's otherwise too close to tell if one is within that margin. Signs are counted likewise. A percentage is null where the mean size is within the margin. Agreement between methods doesn't show that they're right.", "quantities": [{"quantity": "adsorption energy, in eV", "methods_and_checks": ["Plane-wave PAW DFT, with one adsorbate in a periodic slab's cell. A learned potential proposed the poses, r²SCAN+rVV10 relaxed the best, and the other functionals took its lowest structure, which they relaxed again on metals and left as it was elsewhere, so another form may be lower in them. Each value is for the lowest structure found in which the adsorbate stays whole, counted from the clean slab and the free adsorbate, and is negative for binding. A member that reacted in every start, or in effect in its lowest structure, is missing. Reactions weren't searched for and no barrier was calculated, so a member with no remark on a lower product may be only metastable too. Members can also differ in their cell, as each one's coverage shows, and unlike surfaces in their slab's thickness and in how fully they're ended. The methods beyond DFT are single points on r²SCAN+rVV10's structures. The RPA takes the whole slab and PBEsol's orbitals, and rSE adds renormalised single excitations. A CCSD(T)-corrected value is RPA+rSE's on the slab, or failing that r²SCAN+rVV10's, plus CCSD(T)'s difference from it on a capped cluster."], "members": [{"member": "AlMe3", "note": "1.1 per nm²; Al bonded to the surface's N at 2.05 Å; counted from the monomer, though its vapour can be largely dimers; in r²SCAN+rVV10 its class is unchecked against measurements; in RPA its class is unchecked against measurements", "RPA": -0.63, "r²SCAN+rVV10": -0.9, "rev-vdW-DF2": -0.67, "vdW-DF2": -0.37}, {"member": "AlMe2Cl", "note": "1.1 per nm²; Al bonded to the surface's N at 1.99 Å, hydrogen-bonded; counted from the monomer, though its vapour can be largely dimers; in r²SCAN+rVV10 its class is unchecked against measurements; in RPA its class is unchecked against measurements", "RPA": -0.97, "r²SCAN+rVV10": -1.23, "rev-vdW-DF2": -0.99, "vdW-DF2": -0.67}, {"member": "AlCl3", "note": "1.1 per nm²; Al bonded to the surface's N at 1.85 Å, hydrogen-bonded, with 1 N–H bond of the slab opened; counted from the monomer, though its vapour can be largely dimers; in r²SCAN+rVV10 its class is unchecked against measurements; in RPA its class is unchecked against measurements", "RPA": -1.77, "r²SCAN+rVV10": -2.06, "rev-vdW-DF2": -1.8, "vdW-DF2": -1.43}], "agreement": {"margin": 0.05, "all methods": {"on_each_member's_sign": {"agree": 3, "disagree": 0}, "on_each_pair's_order": {"agree": 3, "disagree": 0}}, "r²SCAN+rVV10 against RPA": {"on_each_member's_sign": {"agree": 3, "disagree": 0}, "on_each_pair's_order": {"agree": 3, "disagree": 0}, "mean_difference": -0.273, "mean_absolute_difference_as_percent_of_the_mean_size": 24.3, "mean_absolute_difference_in_changes_between_members_as_percent_of_their_mean_size": 2.6}, "rev-vdW-DF2 against RPA": {"on_each_member's_sign": {"agree": 3, "disagree": 0}, "on_each_pair's_order": {"agree": 3, "disagree": 0}, "mean_difference": -0.03, "mean_absolute_difference_as_percent_of_the_mean_size": 2.7, "mean_absolute_difference_in_changes_between_members_as_percent_of_their_mean_size": 1.8}, "vdW-DF2 against RPA": {"on_each_member's_sign": {"agree": 3, "disagree": 0}, "on_each_pair's_order": {"agree": 3, "disagree": 0}, "mean_difference": 0.3, "mean_absolute_difference_as_percent_of_the_mean_size": 26.7, "mean_absolute_difference_in_changes_between_members_as_percent_of_their_mean_size": 7.0}}}]}